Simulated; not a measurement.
{"series": "Adsorption of the radicals CH3, NH2, OH and F on AlN(0001), with OH on three in four of the top Al atoms and H₂O on the rest", "what_changes": "the element", "about": "These values are gathered from the members' own records, and the series may have further members that aren't given here. A pair of members is compared in the methods that have both. The methods disagree on it if two put it in opposite orders, each by more than any stated margin, and it's otherwise too close to tell if one is within that margin. Signs are counted likewise. A percentage is null where the mean size is within the margin. Agreement between methods doesn't show that they're right.", "quantities": [{"quantity": "adsorption energy, in eV", "methods_and_checks": ["Plane-wave PAW DFT, with one adsorbate in a periodic slab's cell. A learned potential proposed the poses, r²SCAN+rVV10 relaxed the best, and the other functionals took its lowest structure, which they relaxed again on metals and left as it was elsewhere, so another form may be lower in them. Each value is for the lowest structure found in which the adsorbate stays whole, counted from the clean slab and the free adsorbate, and is negative for binding. A member that reacted in every start, or in effect in its lowest structure, is missing. Reactions weren't searched for and no barrier was calculated, so a member with no remark on a lower product may be only metastable too. Members can also differ in their cell, as each one's coverage shows, and unlike surfaces in their slab's thickness and in how fully they're ended."], "members": [{"member": "NH2", "note": "1.0 per nm²; hydrogen-bonded; counted from a metastable form of the clean slab; its class is unchecked against measurements", "r²SCAN+rVV10": -0.49, "rev-vdW-DF2": -0.49, "RPBE-D3": -0.42, "HSE06-D3": -0.43, "ωB97M-V": -0.33}, {"member": "F", "note": "1.0 per nm²; F bonded to the surface's Al at 1.72 Å, hydrogen-bonded, with 1 Al–N and 3 O–H bonds of the slab opened; counted from a metastable form of the clean slab; its class is unchecked against measurements", "r²SCAN+rVV10": -2.17, "rev-vdW-DF2": -2.21, "RPBE-D3": -1.68, "HSE06-D3": -1.77, "ωB97M-V": -1.76}], "agreement": {"margin": 0.05, "all methods": {"on_each_member's_sign": {"agree": 2, "disagree": 0}, "on_each_pair's_order": {"agree": 1, "disagree": 0}}, "rev-vdW-DF2 against r²SCAN+rVV10": {"on_each_member's_sign": {"agree": 2, "disagree": 0}, "on_each_pair's_order": {"agree": 1, "disagree": 0}, "mean_difference": -0.02, "mean_absolute_difference_as_percent_of_the_mean_size": 1.5, "mean_absolute_difference_in_changes_between_members_as_percent_of_their_mean_size": 2.4}, "RPBE-D3 against r²SCAN+rVV10": {"on_each_member's_sign": {"agree": 2, "disagree": 0}, "on_each_pair's_order": {"agree": 1, "disagree": 0}, "mean_difference": 0.28, "mean_absolute_difference_as_percent_of_the_mean_size": 21.1, "mean_absolute_difference_in_changes_between_members_as_percent_of_their_mean_size": 25.0}, "HSE06-D3 against r²SCAN+rVV10": {"on_each_member's_sign": {"agree": 2, "disagree": 0}, "on_each_pair's_order": {"agree": 1, "disagree": 0}, "mean_difference": 0.23, "mean_absolute_difference_as_percent_of_the_mean_size": 17.3, "mean_absolute_difference_in_changes_between_members_as_percent_of_their_mean_size": 20.2}, "ωB97M-V against r²SCAN+rVV10": {"on_each_member's_sign": {"agree": 2, "disagree": 0}, "on_each_pair's_order": {"agree": 1, "disagree": 0}, "mean_difference": 0.285, "mean_absolute_difference_as_percent_of_the_mean_size": 21.4, "mean_absolute_difference_in_changes_between_members_as_percent_of_their_mean_size": 14.9}}}]}